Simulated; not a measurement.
{"property": "how strain changes a point defect's energies", "host": "bixbyite Sc2O3", "formula": "Sc2O3", "defect": "Al on a site of Sc paired with N on a site of O", "symbol": "Al_Sc–N_O", "method": "Plane-wave PAW DFT, in a supercell of 160 sites with one k-point away from Γ, Gaussian smearing of 0.01 eV and no symmetry, at 0 K and without vibrations, dispersion or spin–orbit coupling. Each charge starts from its own lowest site, structure and spin, which a search of many sites, rebonded shapes and random moves had found in r²SCAN and HSE06, without strain and with an older build. HSE06 relaxed the atoms to 0.005 eV/Å without strain, and to 0.01 at each strain of the series. DD-r²SCAN and r²SCAN each moved the atoms again, without strain. Each method has its own lattice and elastic constants, and its cutoff's middle is 510 eV in HSE06, 570 eV in DD-r²SCAN and 570 eV in r²SCAN. DD-r²SCAN is a dielectric-dependent global hybrid on r²SCAN, whose 23.5% of exact exchange is the inverse of r²SCAN's optical permittivity. Each relaxed cell was searched for lower electronic states, with an open shell's net spin held. A strained one starts from the unstrained structure and magnetic order, so another form may come lower under strain. Dipoles come from the stress less the perfect supercell's, averaged over the defect's own symmetry. Charged formation energies have Kumagai and Oba's correction, with r²SCAN's static permittivity and its slope in the strain. Their dipoles take the band edge's own slope, in place of the program's estimated offset.", "known_error": "Against measurements, and as a share of their mean size, HSE06 missed the volumes of 12 dopants in Si, Ge, GaAs and diamond by 20% on average, the pressure shifts of 16 levels in Si, Ge, GaAs and InP by 19%, and the traceless dipoles of 6 defects in Si and diamond by 26%, with every clear sign right. Most of those levels' shifts are largely the band's own. No other host was checked, and so no oxide or nitride.", "definitions": "Strain and stress are positive in tension. The conventional cell's a lies along x and its b in the plane of x and y, and tensors are listed as xx, yy, zz, yz, xz and xy. The elastic dipole is minus the formation energy's slope in the strain, with the atoms' chemical potentials fixed. The relaxation volume is that energy's slope in the pressure, where 1 Å³ is 6.24 meV/GPa. It's the crystal's change of volume at a fixed number of sites. An atom's listed neighbours are only its nearest, and may leave out bonds that are over about a tenth longer. A charged defect's values depend on where its electrons go, and have the Fermi level tied to the valence band's top unless they name the conduction band. Where a strain splits either edge, dipoles and slopes take its mean, while the series takes the highest valence state and the lowest conduction one. Under biaxial strain the crystal is a film on the named plane with a free face, and under uniaxial stress a bar along the named direction with free sides, both by linear elasticity. Slopes are for the printed orientation under each equivalent plane or direction. The series takes at each sign the one that lowers the energy most, as if the defect could turn. Each charge is oriented and turned by itself, so the difference of two charges' printed slopes needn't be a level's. The values hold only for the printed form and its copies under the host's symmetry. Any form on an unlike site or along an unlike bond wasn't strained, though it can lie close in energy and have slopes of the other sign.", "notes": ["At the charge -1: In the search this pair lay above its separated parts at every Fermi level, so it isn't bound, and would last only while they can't move.", "By the search it can also take the charge +3, +4 and +5, at which it wasn't strained.", "All the methods share a supercell and k-point that needn't have the host's symmetry. Where an unpaired electron has nearly equal orbitals to choose from, that can pick one or turn the dipole."], "host_crystal": {"space_group": "Ia-3", "a_b_c_Å": {"HSE06": [9.825, 9.825, 9.825], "DD-r²SCAN": [9.799, 9.799, 9.799], "r²SCAN": [9.834, 9.834, 9.834]}, "volume_per_atom_Å3": {"HSE06": 11.85, "DD-r²SCAN": 11.76, "r²SCAN": 11.89}, "bulk_modulus_GPa": {"HSE06": 182, "DD-r²SCAN": 192, "r²SCAN": 182}, "elastic_constants_in_HSE06_GPa": {"C11": 292, "C12": 128, "C44": 95}, "band_gap_eV": {"HSE06": 5.71, "DD-r²SCAN": 6.73, "r²SCAN": 4.44}, "gap_under_pressure_meV_per_GPa": {"HSE06": 8.1, "DD-r²SCAN": 8.1, "r²SCAN": 8.3}, "dipole_to_add_per_unit_charge_for_the_conduction_band_in_HSE06_eV": [1.5, 1.5, 1.5, 0.0, 0.0, 0.0]}, "states": [{"charge": 2, "net_spin_μB": 1, "structure_in_HSE06": {"point_group_within_0.04_Å": "1", "in_words": "One N lies between the sites, with 1 O at 1.37 Å and 1 Al at 1.90 Å. One Al has 4 O at 1.83 to 1.94 Å and 1 N at 1.90 Å, and lies 0.46 Å from a site of Sc, which in the perfect crystal has 6 neighbours at a mean 2.12 Å. A site of O, which in the perfect crystal has 4 neighbours at a mean 2.12 Å, is empty, with 3 Sc at 2.20 to 2.31 Å and 1 Al at 2.41 Å from its middle. The host's other largest moves are O by 0.44 Å. The largest moments, in μB, are 0.64 on N and 0.20 on O.", "nearest_atoms_Å": ["Al -0.34 1.29 -0.42", "N -0.22 -0.59 -0.19", "O -1.08 -0.90 -1.22", "O 0.97 1.94 0.69", "O -1.66 1.91 -1.54", "O 0.87 1.56 -1.89", "O -1.61 1.58 1.02", "Sc -0.47 -2.04 2.01", "Sc 2.16 -2.08 -0.19", "Sc 1.80 0.58 2.08"]}, "Bader_charges_and_volumes_in_HSE06": "N -0.72 e and 14.7 Å³; Al +2.55 e and 3.4 Å³; the perfect host's O -1.43 e and 14.1 Å³; the perfect host's Sc +2.14 e and 8.4 Å³", "elastic_dipole_eV": {"HSE06": [-3.8, 5.9, -3.2, 3.8, -3.0, 2.7], "DD-r²SCAN": [-4.6, 5.4, -3.8, 3.8, -3.2, 2.8], "r²SCAN": [-4.0, 5.5, -3.3, 3.7, -3.1, 2.7]}, "relaxation_volume_Å3": {"HSE06": -0.3, "DD-r²SCAN": -0.8, "r²SCAN": -0.5}, "relaxation_volume_with_the_Fermi_level_at_the_conduction_band_Å3": {"HSE06": 2.3, "DD-r²SCAN": 1.8, "r²SCAN": 2.1}, "slopes_of_the_formation_energy": {"meV_per_%_of_biaxial_strain": {"(0 0 1)": {"HSE06": -49, "DD-r²SCAN": -43, "r²SCAN": -45}, "(0 1 0)": {"HSE06": 122, "DD-r²SCAN": 132, "r²SCAN": 122}, "(1 0 0)": {"HSE06": -61, "DD-r²SCAN": -57, "r²SCAN": -58}}, "meV_per_%_of_strain_under_uniaxial_stress": {"[1 1 0]": {"HSE06": -52, "DD-r²SCAN": -51, "r²SCAN": -50}, "[1 -1 0]": {"HSE06": 14, "DD-r²SCAN": 18, "r²SCAN": 16}, "[1 0 -1]": {"HSE06": 9, "DD-r²SCAN": 12, "r²SCAN": 8}, "[1 0 1]": {"HSE06": 84, "DD-r²SCAN": 90, "r²SCAN": 85}, "[0 1 -1]": {"HSE06": 24, "DD-r²SCAN": 26, "r²SCAN": 24}, "[0 1 1]": {"HSE06": -70, "DD-r²SCAN": -69, "r²SCAN": -68}}}}, {"charge": 0, "net_spin_μB": 1, "structure_in_HSE06": {"point_group_within_0.04_Å": "1", "in_words": "One Al has 5 O at 1.94 to 2.04 Å and 1 N at 1.97 Å, and lies on a site of Sc, which in the perfect crystal has 6 neighbours at a mean 2.12 Å. One N has 1 Al at 1.97 Å and 3 Sc at 2.14 to 2.31 Å, and lies 0.23 Å from a site of O, which in the perfect crystal has 4 neighbours at a mean 2.12 Å. The largest moments, in μB, are 0.71 on N.", "nearest_atoms_Å": ["Al -0.61 -0.68 -0.39", "N 0.61 0.67 0.39", "O -1.82 -1.97 -1.19", "O -1.44 0.57 -1.67", "O 0.27 -1.88 0.94", "O 0.72 -1.53 -1.62", "O -1.95 0.17 0.89", "Sc 2.28 1.77 -0.38", "Sc -0.60 1.40 2.09", "Sc 1.89 -0.69 1.74"]}, "Bader_charges_and_volumes_in_HSE06": "Al +2.57 e and 3.5 Å³; N -1.46 e and 15.7 Å³", "elastic_dipole_eV": {"HSE06": [-5.0, -7.8, -7.1, -0.1, -1.3, 1.2], "DD-r²SCAN": [-5.5, -8.3, -7.6, -0.1, -1.4, 1.3], "r²SCAN": [-5.1, -8.0, -7.2, 0.2, -1.2, 1.1]}, "relaxation_volume_Å3": {"HSE06": -5.8, "DD-r²SCAN": -5.9, "r²SCAN": -5.9}, "slopes_of_the_formation_energy": {"meV_per_%_of_biaxial_strain": {"(0 0 1)": {"HSE06": 66, "DD-r²SCAN": 70, "r²SCAN": 66}, "(0 1 0)": {"HSE06": 53, "DD-r²SCAN": 57, "r²SCAN": 52}, "(1 0 0)": {"HSE06": 105, "DD-r²SCAN": 110, "r²SCAN": 106}}, "meV_per_%_of_strain_under_uniaxial_stress": {"[1 1 0]": {"HSE06": 11, "DD-r²SCAN": 11, "r²SCAN": 12}, "[1 -1 0], [0 1 -1]": {"HSE06": 39, "DD-r²SCAN": 42, "r²SCAN": 40}, "[1 0 -1]": {"HSE06": 4, "DD-r²SCAN": 4, "r²SCAN": 5}, "[1 0 1]": {"HSE06": 37, "DD-r²SCAN": 39, "r²SCAN": 35}, "[0 1 1]": {"HSE06": 41, "DD-r²SCAN": 43, "r²SCAN": 38}}}}, {"charge": -1, "net_spin_μB": 0, "structure_in_HSE06": {"point_group_within_0.1_Å": "1", "in_words": "One Al has 1 N at 1.95 Å and 5 O at 2.00 to 2.03 Å, and lies on a site of Sc, which in the perfect crystal has 6 neighbours at a mean 2.12 Å. One N has 1 Al at 1.95 Å and 3 Sc at 2.04 to 2.09 Å, and lies on a site of O, which in the perfect crystal has 4 neighbours at a mean 2.12 Å.", "nearest_atoms_Å": ["Al -0.61 -0.64 -0.42", "N 0.61 0.64 0.42", "O 0.18 -1.97 0.85", "O -1.50 0.57 -1.75", "O 0.67 -1.54 -1.70", "O -2.00 0.16 0.81", "O -1.88 -1.98 -1.27", "Sc 2.12 1.72 -0.41", "Sc -0.59 1.38 1.94", "Sc 1.75 -0.66 1.60"]}, "Bader_charges_and_volumes_in_HSE06": "Al +2.56 e and 3.6 Å³; N -1.93 e and 16.1 Å³", "elastic_dipole_eV": {"HSE06": [-5.4, -5.4, -5.2, -1.4, -1.0, 1.0], "DD-r²SCAN": [-5.8, -5.9, -5.6, -1.4, -1.1, 1.1], "r²SCAN": [-5.5, -5.6, -5.3, -1.2, -0.9, 0.9]}, "relaxation_volume_Å3": {"HSE06": -4.7, "DD-r²SCAN": -4.8, "r²SCAN": -4.8}, "relaxation_volume_with_the_Fermi_level_at_the_conduction_band_Å3": {"HSE06": -6.0, "DD-r²SCAN": -6.1, "r²SCAN": -6.1}, "slopes_of_the_formation_energy": {"meV_per_%_of_biaxial_strain": {"(0 0 1)": {"HSE06": 63, "DD-r²SCAN": 67, "r²SCAN": 64}, "(0 1 0), (1 0 0)": {"HSE06": 58, "DD-r²SCAN": 62, "r²SCAN": 58}}, "meV_per_%_of_strain_under_uniaxial_stress": {"[1 1 0]": {"HSE06": 11, "DD-r²SCAN": 13, "r²SCAN": 14}, "[1 -1 0]": {"HSE06": 36, "DD-r²SCAN": 39, "r²SCAN": 35}, "[1 0 -1]": {"HSE06": 10, "DD-r²SCAN": 10, "r²SCAN": 11}, "[1 0 1]": {"HSE06": 35, "DD-r²SCAN": 37, "r²SCAN": 33}, "[0 1 -1]": {"HSE06": 5, "DD-r²SCAN": 8, "r²SCAN": 7}, "[0 1 1]": {"HSE06": 39, "DD-r²SCAN": 41, "r²SCAN": 37}}}}], "levels": [{"transition": "(+2/0)", "notes": ["These charges' lowest forms are different centres, on unlike sites, along unlike axes or with their parts exchanged. So this level and its shifts hold only if the defect can move from one to the other."], "above_the_valence_band_eV": {"HSE06": 2.12, "DD-r²SCAN": 2.52, "r²SCAN": 1.24}, "growth_of_its_distance_from_the_valence_band_meV_per_GPa": {"HSE06": -17, "DD-r²SCAN": -16, "r²SCAN": -17}, "growth_of_its_distance_from_the_conduction_band_meV_per_GPa": {"HSE06": 25, "DD-r²SCAN": 24, "r²SCAN": 25}}, {"transition": "(0/-1)", "above_the_valence_band_eV": {"HSE06": 2.45, "DD-r²SCAN": 3.13, "r²SCAN": 1.72}, "growth_of_its_distance_from_the_valence_band_meV_per_GPa": {"HSE06": 7, "DD-r²SCAN": 7, "r²SCAN": 7}, "growth_of_its_distance_from_the_conduction_band_meV_per_GPa": {"HSE06": 1, "DD-r²SCAN": 1, "r²SCAN": 1}}], "agreement_of_the_methods": "Each of the defect's volumes and slopes has 3 methods. Of the 31 that aren't close to zero, they agree on every sign, and their range is a median 8% of the largest size. They agree on the order of the charges' volumes.", "series_in_HSE06": {"hydrostatic_pressure": {"volume_change_%": [-1.5, 0.0, 1.5], "pressure_GPa": [2.83, 0.0, -2.64], "band_gap_eV": [5.734, 5.712, 5.69], "charge_+2": {"change_in_formation_energy_meV": [-10, 0, -1], "the_same_at_the_conduction_band_meV": [33, 0, -46], "mean_distance_from_N_to_its_1_nearest_O_Å": [1.373, 1.373, 1.373], "mean_distance_from_Al_to_its_4_nearest_O_Å": [1.877, 1.886, 1.894]}, "charge_0": {"change_in_formation_energy_meV": [-103, 0, 96], "mean_distance_from_Al_to_its_5_nearest_O_Å": [1.979, 1.991, 2.003], "mean_distance_from_N_to_its_1_nearest_Al_Å": [1.967, 1.974, 1.98]}, "charge_-1": {"change_in_formation_energy_meV": [-83, 0, 76], "mean_distance_from_Al_to_its_1_nearest_N_Å": [1.944, 1.951, 1.959], "mean_distance_from_N_to_its_1_nearest_Al_Å": [1.944, 1.951, 1.959]}, "(+2/0)_between_different_centres_above_the_valence_band_eV": [2.073, 2.12, 2.168], "(0/-1)_above_the_valence_band_eV": [2.474, 2.454, 2.434]}, "biaxial_strain_on_(0 0 1)_unless_another_is_named": {"strain_%": [-2.0, -1.0, 0.0, 1.0, 2.0], "stress_GPa": [-6.55, -3.17, 0.0, 2.97, 5.76], "volume_change_per_unit_strain": 1.13, "band_gap_eV": [5.673, 5.697, 5.712, 5.649, 5.582], "rise_of_the_valence_top_beyond_its_mean_slope_meV": [67, 31, 0, 46, 92], "charge_+2": {"plane": ["(0 1 0)", "(0 1 0)", null, "(1 0 0)", "(1 0 0)"], "change_in_formation_energy_meV": [-142, -68, 0, 24, 37], "the_same_at_the_conduction_band_meV": [-221, -99, 0, -102, -224], "mean_distance_from_N_to_its_1_nearest_O_Å": [1.372, 1.372, 1.373, 1.372, 1.371], "mean_distance_from_Al_to_its_4_nearest_O_Å": [1.869, 1.877, 1.886, 1.89, 1.895]}, "charge_0": {"plane": ["(1 0 0)", "(1 0 0)", null, "(0 1 0)", "(0 1 0)"], "change_in_formation_energy_meV": [-234, -111, 0, 50, 93], "mean_distance_from_Al_to_its_5_nearest_O_Å": [1.971, 1.981, 1.991, 1.997, 2.003], "mean_distance_from_N_to_its_1_nearest_Al_Å": [1.969, 1.971, 1.974, 1.982, 1.992]}, "charge_-1": {"plane": ["(0 0 1)", "(0 0 1)", null, "(0 1 0)", "(0 1 0)"], "change_in_formation_energy_meV": [-204, -96, 0, 10, 9], "mean_distance_from_Al_to_its_1_nearest_N_Å": [1.948, 1.95, 1.951, 1.964, 1.968], "mean_distance_from_N_to_its_1_nearest_Al_Å": [1.948, 1.95, 1.951, 1.964, 1.968]}, "(+2/0)_between_different_centres_above_the_valence_band_eV": [2.074, 2.098, 2.12, 2.132, 2.147], "(0/-1)_above_the_valence_band_eV": [2.485, 2.47, 2.454, 2.414, 2.371]}, "uniaxial_stress_along_[1 1 0]_unless_another_is_named": {"strain_%": [-1.0, 0.0, 1.0], "stress_GPa": [-2.39, 0.0, 2.29], "volume_change_per_unit_strain": 0.43, "band_gap_eV": [5.704, 5.712, 5.688], "rise_of_the_valence_top_beyond_its_mean_slope_meV": [15, 0, 18], "charge_+2": {"direction": ["[1 0 1]", null, "[0 1 1]"], "change_in_formation_energy_meV": [-58, 0, -37], "the_same_at_the_conduction_band_meV": [-74, 0, -86], "mean_distance_from_N_to_its_1_nearest_O_Å": [1.373, 1.373, 1.372], "mean_distance_from_Al_to_its_4_nearest_O_Å": [1.884, 1.886, 1.887]}, "charge_0": {"direction": ["[0 1 1]", null, "[1 0 -1]"], "change_in_formation_energy_meV": [-42, 0, 3], "mean_distance_from_Al_to_its_5_nearest_O_Å": [1.988, 1.991, 1.994], "mean_distance_from_N_to_its_1_nearest_Al_Å": [1.969, 1.974, 1.977]}, "charge_-1": {"direction": ["[0 1 1]", null, "[0 1 -1]"], "change_in_formation_energy_meV": [-55, 0, -14], "mean_distance_from_Al_to_its_1_nearest_N_Å": [1.948, 1.951, 1.949], "mean_distance_from_N_to_its_1_nearest_Al_Å": [1.948, 1.951, 1.949]}, "(+2/0)_between_different_centres_above_the_valence_band_eV": [2.127, 2.12, 2.14], "(0/-1)_above_the_valence_band_eV": [2.441, 2.454, 2.438]}}, "run_times": ["HSE06 relaxation and search for lower states of the perfect supercell, in the DFT code (160 atoms): 33 s on one H200.", "HSE06 relaxation and search for lower states, in the DFT code, 3 runs (160 atoms): 38 to 48 s each on one H100.", "HSE06 relaxations and searches for lower states under strain of the perfect supercell, in the DFT code, 8 runs (160 atoms): 60 to 115 s each on one H200.", "HSE06 relaxations and searches for lower states under strain, in the DFT code, 3 runs (160 atoms): 248 to 260 s each on one H100.", "DD-r²SCAN relaxation and search for lower states of the perfect supercell, in the DFT code (160 atoms): 51 s on one H200.", "DD-r²SCAN relaxation and search for lower states, in the DFT code, 3 runs (160 atoms): 51 to 63 s each on one H100.", "r²SCAN relaxation and search for lower states of the perfect supercell, in the DFT code (160 atoms): 311 s on 8 vCPUs (AMD EPYC).", "r²SCAN relaxation and search for lower states, in the DFT code, 3 runs (160 atoms): 373 to 497 s each on 8 vCPUs (AMD EPYC 9755)."]}